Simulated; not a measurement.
{"series": "Adsorption of the methylsilanes on bare rutile TiO₂(110)", "what_changes": "the number of methyl groups", "about": "These values are gathered from the members' own records, and the series may have further members that aren't given here. A pair of members is compared in the methods that have both. The methods disagree on it if two put it in opposite orders, each by more than any stated margin, and it's otherwise too close to tell if one is within that margin. Signs are counted likewise. A percentage is null where the mean size is within the margin. Agreement between methods doesn't show that they're right.", "quantities": [{"quantity": "adsorption energy, in eV", "methods_and_checks": ["Plane-wave PAW DFT, with one adsorbate in a periodic slab's cell. A learned potential proposed the poses, r²SCAN+rVV10 relaxed the best, and the other functionals took its lowest structure, which they relaxed again on metals and left as it was elsewhere, so another form may be lower in them. Each value is for the lowest structure found in which the adsorbate stays whole, counted from the clean slab and the free adsorbate, and is negative for binding. A member that reacted in every start, or in effect in its lowest structure, is missing. Reactions weren't searched for and no barrier was calculated, so a member with no remark on a lower product may be only metastable too. Members can also differ in their cell, as each one's coverage shows, and unlike surfaces in their slab's thickness and in how fully they're ended."], "members": [{"member": "SiH4", "note": "0.9 per nm²; H partly bonded to the surface's Ti at 2.39 Å; the search also met a lower product of a reaction, at -1.47 eV in r²SCAN+rVV10; that product may have a partly filled band, so its energy may depend more than usual on the coverage; its class is unchecked against measurements; its own record has a doubt", "r²SCAN+rVV10": -0.48, "rev-vdW-DF2": -0.4, "RPBE-D3": -0.44, "HSE06-D3": -0.57, "ωB97M-V": -0.51}, {"member": "SiHMe3", "note": "0.9 per nm²; H bonded to the surface's Ti at 2.07 Å; the search also met a lower product of a reaction, at -1.07 eV in r²SCAN+rVV10; that product may have a partly filled band, so its energy may depend more than usual on the coverage; its class is unchecked against measurements; its own record has a doubt", "r²SCAN+rVV10": -0.94, "rev-vdW-DF2": -0.81, "RPBE-D3": -0.92, "HSE06-D3": -1.12, "ωB97M-V": -0.98}, {"member": "SiMe4", "note": "0.9 per nm²; C partly bonded to the surface's Ti at 2.95 Å; its class is unchecked against measurements", "r²SCAN+rVV10": -0.81, "rev-vdW-DF2": -0.65, "RPBE-D3": -0.82, "HSE06-D3": -0.98, "ωB97M-V": -0.87}], "agreement": {"margin": 0.05, "all methods": {"on_each_member's_sign": {"agree": 3, "disagree": 0}, "on_each_pair's_order": {"agree": 3, "disagree": 0}}, "rev-vdW-DF2 against r²SCAN+rVV10": {"on_each_member's_sign": {"agree": 3, "disagree": 0}, "on_each_pair's_order": {"agree": 3, "disagree": 0}, "mean_difference": 0.123, "mean_absolute_difference_as_percent_of_the_mean_size": 16.6, "mean_absolute_difference_in_changes_between_members_as_percent_of_their_mean_size": 17.4}, "RPBE-D3 against r²SCAN+rVV10": {"on_each_member's_sign": {"agree": 3, "disagree": 0}, "on_each_pair's_order": {"agree": 3, "disagree": 0}, "mean_difference": 0.0167, "mean_absolute_difference_as_percent_of_the_mean_size": 3.1, "mean_absolute_difference_in_changes_between_members_as_percent_of_their_mean_size": 10.9}, "HSE06-D3 against r²SCAN+rVV10": {"on_each_member's_sign": {"agree": 3, "disagree": 0}, "on_each_pair's_order": {"agree": 3, "disagree": 0}, "mean_difference": -0.147, "mean_absolute_difference_as_percent_of_the_mean_size": 19.7, "mean_absolute_difference_in_changes_between_members_as_percent_of_their_mean_size": 19.6}, "ωB97M-V against r²SCAN+rVV10": {"on_each_member's_sign": {"agree": 3, "disagree": 0}, "on_each_pair's_order": {"agree": 3, "disagree": 0}, "mean_difference": -0.0433, "mean_absolute_difference_as_percent_of_the_mean_size": 5.8, "mean_absolute_difference_in_changes_between_members_as_percent_of_their_mean_size": 6.5}}}]}